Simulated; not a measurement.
{"series": "Adsorption of H2S on bare silicides and aluminides, beyond DFT", "what_changes": "the compound", "about": "These values are gathered from the members' own records, and the series may have further members that aren't given here. A pair of members is compared in the methods that have both. The methods disagree on it if two put it in opposite orders, each by more than any stated margin, and it's otherwise too close to tell if one is within that margin. Signs are counted likewise. A percentage is null where the mean size is within the margin. Agreement between methods doesn't show that they're right.", "quantities": [{"quantity": "adsorption energy, in eV", "methods_and_checks": ["Plane-wave PAW DFT, with one adsorbate in a periodic slab's cell. A learned potential proposed the poses, r²SCAN+rVV10 relaxed the best, and the other functionals took its lowest structure, which they relaxed again on metals and left as it was elsewhere, so another form may be lower in them. Each value is for the lowest structure found in which the adsorbate stays whole, counted from the clean slab and the free adsorbate, and is negative for binding. A member that reacted in every start, or in effect in its lowest structure, is missing. Reactions weren't searched for and no barrier was calculated, so a member with no remark on a lower product may be only metastable too. Members can also differ in their cell, as each one's coverage shows, and unlike surfaces in their slab's thickness and in how fully they're ended. The methods beyond DFT are single points on r²SCAN+rVV10's structures. The RPA takes the whole slab and PBEsol's orbitals, and rSE adds renormalised single excitations. A CCSD(T)-corrected value is RPA+rSE's on the slab, or failing that r²SCAN+rVV10's, plus CCSD(T)'s difference from it on a capped cluster."], "members": [{"member": "bare C54-TiSi₂(001)", "note": "0.6 per nm²; S bonded to the surface's Ti at 2.60 Å; counted from a metastable form of the clean slab; the search also met a lower product of a reaction, at -1.81 eV in r²SCAN+rVV10; in r²SCAN+rVV10 its class is unchecked against measurements; in RPA its class is unchecked against measurements", "RPA": -0.74, "r²SCAN+rVV10": -0.92, "rev-vdW-DF2": -0.9, "optB88-vdW": -0.93, "RPBE": -0.43}, {"member": "bare NiSi(010), in the setting Pnma, whose b is the shortest axis", "note": "0.9 per nm²; S bonded to the surface's Ni at 2.17 Å, with 2 Ni–Si and 1 Si–Si bonds of the slab opened; counted from a metastable form of the clean slab; the search also met a lower product of a reaction, at -2.02 eV in r²SCAN+rVV10; in r²SCAN+rVV10 its class is unchecked against measurements; in RPA its class is unchecked against measurements", "RPA": -0.67, "r²SCAN+rVV10": -1.12, "vdW-DF2": -0.12, "RPBE": -0.41}], "agreement": {"margin": 0.05, "all methods": {"on_each_member's_sign": {"agree": 2, "disagree": 0}, "on_each_pair's_order": {"agree": 0, "disagree": 1}}, "r²SCAN+rVV10 against RPA": {"on_each_member's_sign": {"agree": 2, "disagree": 0}, "on_each_pair's_order": {"agree": 0, "disagree": 1}, "mean_difference": -0.315, "mean_absolute_difference_as_percent_of_the_mean_size": 44.7, "mean_absolute_difference_in_changes_between_members_as_percent_of_their_mean_size": 385.7}, "RPBE against RPA": {"on_each_member's_sign": {"agree": 2, "disagree": 0}, "on_each_pair's_order": {"agree": 0, "disagree": 0, "too_close_to_tell": 1}, "mean_difference": 0.285, "mean_absolute_difference_as_percent_of_the_mean_size": 40.4, "mean_absolute_difference_in_changes_between_members_as_percent_of_their_mean_size": 71.4}}}]}